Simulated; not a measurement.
{"formula": "La2ZnIn3", "space_group": "Cm", "property": "Bader charges", "method": {"name": "r²SCAN, with Bader's analysis of the density", "program": "our DFT code", "known_error": "In our tests on over 100 crystals, our DFT code's and VASP's mean charges of an element differed by 0.01 e in the median, and by about 0.3 e at most, in perchlorates, where our DFT code's match a calculation with all the electrons."}, "notes": ["A Bader charge is not an oxidation state: in a salt it's usually smaller, and in an alloy it also counts how the atoms share the space.", "Our own script averages the atoms' charges, and gives any maximum of the density on a bond between two like atoms of a non-metal or metalloid to those atoms.", "Electrons between the atoms, as in an electride, count as an atom's unless the density has a maximum there.", "The remaining notes are on the crystal's structure and ground state.", "r²SCAN can give a metal moments that are too large, or that the real one lacks, and can choose the wrong order."], "values": {"mean_charges_e": {"La": 1.29, "Zn": -0.46, "In": -0.71}, "mean_basin_volumes_Å3": {"La": 25.7, "Zn": 21.9, "In": 29.3}}, "structure": {"cell": {"a": 11.519, "b": 4.872, "c": 7.902, "beta": 133.3}, "sites": [["La", "2a", 0, 0, 0], ["La", "2a", 0.0668, 0, 0.5656], ["Zn", "2a", 0.3638, 0, 0.5521], ["In", "2a", 0.3708, 0, 0.1722], ["In", "2a", 0.6818, 0, 0.9658], ["In", "2a", 0.707, 0, 0.4096]], "relaxed_in": "r²SCAN", "starting_structure": "a guess, made by putting other elements into another crystal's structure, and relaxing or resizing it with learned potentials"}, "ground_state": {"method": "r²SCAN", "program": "our DFT code", "energy_above_hull_meV_per_atom": 13, "magnetic_order": "ferromagnetic"}, "run_times": {"this_property": ["Our DFT code, r²SCAN single point with Bader charges (6 atoms, 576 k-points, spin-polarised): 77 s on 16 vCPUs (AMD EPYC)."]}}